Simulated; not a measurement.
{"reaction": "Ni(tmeda)Cl2 + SiHCl3 → Ni(SiCl3)(tmeda)Cl + HCl", "what": "Silylation in the gas: the SiCl3 of SiHCl3 takes the place of Cl on Ni, and that leaves with its H.", "abbreviations": {"tmeda": "tetramethylethylenediamine, C6H16N2"}, "about": "One reaction of two uncharged molecules in the gas. The first is a precursor for atomic layer or chemical vapour deposition, a fragment of one or the product of its earlier exchanges, and the other a co-reactant, etchant, by-product or radical that it may meet. Such reactions run where doses overlap, and are only analogues of those on a surface. The reaction was listed by rule, so the same pair may react faster in another way, and its molecules may never have been made. Each is taken as a monomer, though some, such as BH3 and many of Al's, dimerise. Formulas show which atoms are joined, and no multiple bonds.", "method": {"program": "PySCF 2.15.1, in Gaussian basis sets with density fitting. Elements beyond Kr have scalar-relativistic core potentials, and lighter ones no relativity.", "search": "The learned potential OrbMol-v2 searched each molecule's shapes, conformers and spins. It sought the path from random guesses with the bonds half made, and by drawing the free molecules together, and followed each saddle down on both sides. Isomers of one complex are taken to interconvert freely.", "structures": "The lowest few forms of each molecule and the lowest path's saddles were relaxed in ωB97X-D3(BJ), in def2-TZVP with def2-SVP on C and H. So were that path's intermediates, and the reactants' complex and the deepest one where the potential binds them by over 34 kJ/mol, in one whole spin. That functional also gave the harmonic vibrations (by finite differences), the dipoles, the Mayer bond orders and the Hirshfeld charges, whose free atoms are spherical, spin-restricted Hartree–Fock ones. A structure that is marked as repeated is ωB97X-V's instead, as are its vibrations.", "energies": "Single points on those structures in def2-TZVPD, with no counterpoise correction. ωB97M-V is the main method, and each molecule has the spin that is lowest in it. Open shells are unrestricted, and so is a singlet saddle, pair's complex or molecule with a partly filled d shell, where ωB97X-D3(BJ) finds that lower. Those states were tested for stability only in that functional, from which the others start. The d⁰ molecules of Cr, Ru and Os were tested too, unless a doubt says otherwise, but are taken as open shells only where all four functionals prefer that by 8 kJ/mol or more, since exact exchange favours it. Other singlet molecules are restricted and untested. r²SCAN has no exact exchange, and usually puts barriers too low. Spin–orbit coupling is left out, but for the levels of free O, OH and halogen atoms, which are from separate first-order PBE0 runs in our DFT code.", "thermal_terms": "Ideal gases at 1 bar, of rigid rotors with unscaled harmonic vibrations, each in one conformer. The entropy of modes under about 100 cm⁻¹ is damped by Grimme's formula. All the methods share these terms.", "rates": "Transition-state theory from the free reactants over each saddle, with Eckart's tunnelling. That is in series with their meeting, as hard spheres 5 Å across, and with the products' parting, by detailed balance with such a meeting (or for a single product, with its falling apart at kT/h). They're forward rates, in the limit of high pressure, with any complex in a steady state. An error of 10 kJ/mol changes one eightfold at 300 °C. The shared entropies' error can be tenfold too, and isn't in the spread."}, "known_errors": ["Against measurements on small molecules, ωB97M-V missed three of our five marks. Its reaction enthalpies are off by 7 kJ/mol on average (8%) in 27 cases with no transition metal, which passed, and by 20 (24%) in 14 with one, which missed. Its 16 rates of abstraction are off threefold on average, which passed. Its 12 other rates are off twentyfold, and their changes between like cases by 106%, which missed. The worst are its only two of transition metals: Ti(NMe2)4 with NH3 is ten million times too slow, for no known reason, and Fe(CO)4 with H2, which changes spin, 20,000 times too fast. Its 20 activation energies are off by 7 kJ/mol (42%), which missed. In that order CCSD(T), which lacks that Ti case, is off by 6%, 16%, elevenfold, eightfold and 21%. Four more cases have no calculated rate. Nearly all the rates are of silanes and germanes, and none is of Mo, W, Ru, Rh or Ir, nor of an exchange between centres, a silylation, an addition to an oxo or a transfer of O.", "In 47 random cases with a rate, most of them small, a separate search from other random starts gave one over ten times higher in 1 (2%), by 300,000 times, and over ten times lower in 2.", "DFT refines only the potential's lowest saddle for a stage, unless that fails. "], "molecules": {"Ni(tmeda)Cl2": {"spin": "triplet", "reacting_bonds": ["Ni–Cl 2.21 Å, order 0.83"], "charges_e": ["Ni +0.28"], "dipole_D": 8.09, "symmetry_number": 2}, "SiHCl3": {"spin": "singlet", "reacting_bonds": ["H–Si 1.47 Å, order 0.94"], "dipole_D": 0.83, "symmetry_number": 3}, "Ni(SiCl3)(tmeda)Cl": {"spin": "triplet", "other_spins_over_it_kJ_mol": {"singlet": {"ωB97M-V": 13.4, "PW6B95-D3(BJ)": 10.6, "PBE0-D3(BJ)": 17.2, "r²SCAN-D4": -3.6}}, "reacting_bonds": ["Ni–Si 2.34 Å, order 0.89"], "charges_e": ["Ni +0.18"], "dipole_D": 9.16, "symmetry_number": 1}, "HCl": {"spin": "singlet", "reacting_bonds": ["H–Cl 1.28 Å, order 0.99"], "dipole_D": 1.26, "symmetry_number": 1}}, "reaction_enthalpy_at_298_K_kJ_mol": {"ωB97M-V": 91.0, "PW6B95-D3(BJ)": 86.2, "PBE0-D3(BJ)": 81.8, "r²SCAN-D4": 82.9, "range": "9.2 kJ/mol, 11% of their mean size", "signs": "agree"}, "of_which_zero_point_kJ_mol": -6.6, "reaction_entropy_at_298_K_J_mol_K": -24.7, "ωB97M-V_reaction_free_energy_at_1_bar_kJ_mol": {"100 °C": 101.2, "200 °C": 104.9, "300 °C": 108.6, "400 °C": 112.4}, "paths": [{"whole_spin": "triplet", "tries": 208, "path": "The lowest found. A lower one may exist.", "stages": [{"repeated": "So it was repeated in ωB97X-V, which gave any structure and vibrations here. ", "imaginary_mode_cm-1": "252i", "enthalpy_over_the_free_reactants_at_298_K_kJ_mol": {"ωB97M-V": 126.1, "PW6B95-D3(BJ)": 113.9, "PBE0-D3(BJ)": 103.7, "r²SCAN-D4": 99.2, "range": "26.9 kJ/mol, 24% of their mean size", "signs": "agree"}, "of_which_zero_point_kJ_mol": -9.0, "entropy_at_298_K_J_mol_K": -180.1, "parting": ["Ni–Cl 2.65 Å, order 0.37", "H–Si 2.01 Å, order 0.20"], "forming": ["Ni–Si 2.53 Å, order 0.66", "H–Cl 1.43 Å, order 0.58"], "other_bonds_between_the_two": ["Ni–H 1.90 Å, order 0.14"], "charge_on_the_first_reactants_atoms_e": 0.2, "spin_on_them": 1.88, "structure_Å": "Ni 0.00 0.00 0.00; C 2.20 -1.53 -1.23; H 2.28 -1.99 -0.24; H 2.60 -2.22 -2.00; H 2.80 -0.61 -1.21; N 0.79 -1.19 -1.53; C 0.74 -0.56 -2.87; H -0.29 -0.25 -3.09; H 1.08 -1.27 -3.64; H 1.39 0.32 -2.88; C -0.04 -2.41 -1.51; H 0.46 -3.23 -2.07; H -0.98 -2.18 -2.04; C -0.34 -2.85 -0.09; H 0.60 -3.03 0.46; H -0.90 -3.81 -0.09; N -1.09 -1.81 0.64; C -1.00 -2.05 2.10; H -1.54 -1.25 2.63; H 0.05 -2.02 2.41; H -1.45 -3.03 2.35; C -2.52 -1.87 0.27; H -3.06 -1.04 0.76; H -2.65 -1.76 -0.82; H -2.96 -2.83 0.59; Cl -2.12 0.91 -1.29; Cl 1.45 0.03 1.69; Cl 2.99 2.03 -0.82; Si 0.95 2.28 -0.57; H -0.81 1.40 -1.00; Cl 0.69 3.58 1.00; Cl 0.44 3.38 -2.27"}], "lowest_complexes_found": [{"what": "the reactants' complex", "enthalpy_over_the_free_reactants_at_298_K_kJ_mol": {"ωB97M-V": -24.7, "PW6B95-D3(BJ)": -26.6, "PBE0-D3(BJ)": -22.5, "r²SCAN-D4": -19.3, "range": "7.3 kJ/mol, 31% of their mean size", "signs": "agree"}, "entropy_at_298_K_J_mol_K": -167.6, "parting": ["Ni–Cl 2.24 Å, order 0.75", "H–Si 1.46 Å, order 0.95"], "forming": ["Ni–Si 4.25 Å, order 0.00", "H–Cl 2.94 Å, order 0.00"], "charge_on_the_first_reactants_atoms_e": 0.0, "spin_on_them": 1.99}]}], "rates": {"°C": [100, 200, 300, 400], "log10_rate_constant_cm3_per_molecule_and_s": {"ωB97M-V": [-33.6, -29.8, -27.3, -25.5], "PW6B95-D3(BJ)": [-31.9, -28.5, -26.2, -24.6], "PBE0-D3(BJ)": [-30.5, -27.3, -25.3, -23.8], "r²SCAN-D4": [-29.8, -26.8, -24.8, -23.4], "range": [3.8, 3.0, 2.5, 2.1]}, "ωB97M-V_log10_chance_per_collision": [-24.0, -20.2, -17.8, -16.0], "ωB97M-V_limited_at_300_°C_by": "a saddle", "ωB97M-V_tunnelling_factor_at_the_highest_saddle": [1.0, 1.0, 1.0, 1.0]}, "doubts": ["Some of these results are doubtful; see the notes after them."], "notes_on_the_results": {"doubts": ["Ni(SiCl3)(tmeda)Cl is lower as a singlet in r²SCAN-D4 (4 kJ/mol), but every method's values are for the triplet."]}, "run_times": ["search over shapes, conformers and spins, with the learned potential OrbMol-v2, 2 runs (27 to 30 atoms): 150 to 178 s each on 16 vCPUs (AMD EPYC).", "ωB97X-D3(BJ) relaxations and vibrations, and single points in four functionals, in PySCF (27 atoms): 5,583 s on 16 vCPUs (Intel Xeon).", "search over shapes, conformers and spins, with the learned potential OrbMol-v2, 2 runs (2 to 5 atoms): 10 to 15 s each on 4 vCPUs (AMD EPYC).", "ωB97X-D3(BJ) relaxations and vibrations, and single points in four functionals, in PySCF (5 atoms): 83 s on 8 vCPUs (Intel Xeon).", "ωB97X-D3(BJ) relaxations and vibrations, and single points in four functionals, in PySCF (30 atoms): 7,741 s on 32 vCPUs (AMD EPYC).", "ωB97X-D3(BJ) relaxations and vibrations, and single points in four functionals, in PySCF (2 atoms): 8 s on 4 vCPUs (AMD EPYC).", "search for a reaction's path, with the learned potential OrbMol-v2, 2 runs (32 atoms): 1,041 to 2,124 s each on 16 vCPUs (AMD EPYC, Intel Xeon).", "ωB97X-D3(BJ) saddle search and vibrations, and single points in four functionals, in PySCF (32 atoms): 36,607 s on 32 vCPUs (AMD EPYC).", "ωB97X-V saddle search and vibrations, and single points in four functionals, in PySCF (32 atoms): 21,102 s on 32 vCPUs (Intel Xeon).", "ωB97X-D3(BJ) relaxation of a complex, its vibrations, and single points in four functionals, in PySCF (32 atoms): 19,822 s on 32 vCPUs (AMD EPYC)."]}